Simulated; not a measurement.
{"formula": "LiLuF4", "space_group": "I4_1/a", "property": "relaxed structure and ground state", "method": {"name": "LAK", "program": "VASP 6.6.1", "in_general": "The crystal is relaxed with density functional theory in VASP, a plane-wave PAW code, using LAK, a meta-GGA functional, with spin. DFT starts from a learned potential's guess (PET-MAD or PET-OMat) where that lies near the starting structure, and from the starting structure too where the guess goes far. A few collinear magnetic orders are tried wherever a moment survives, and the relaxation keeps the starting symmetry unless such an order lowers it. All this is at 0 K, for perfectly ordered crystals, without zero-point energy, spin–orbit coupling, a Hubbard U or long-range dispersion forces. VASP gives the energies, forces and stresses, and our own optimiser moves the atoms and the cell, with the stress corrected for the finite cutoff."}, "values": {"volume_Å3_per_atom": 11.57, "density_g_per_cm3": 6.17, "formation_energy_eV_per_atom": -4.092, "band_gap_eV": 7.91, "least_direct_gap_eV": 7.95, "magnetic_order": "none"}, "structure": {"origin_choice": 2, "cell": {"a": 5.126, "c": 10.569}, "sites": [["Li", "4a", 0, 0.25, 0.125], ["Lu", "4b", 0, 0.25, 0.625], ["F", "16f", 0.1645, 0.0319, 0.7943]], "relaxed_in": "LAK", "starting_structure": "a guess, made by putting other elements into another crystal's structure, and relaxing or resizing it with learned potentials", "before_relaxation": {"space_group": "I4_1/a", "origin_choice": 2, "cell": {"a": 5.132, "c": 10.507}, "sites": [["Li", "4a", 0, 0.25, 0.125], ["Lu", "4b", 0, 0.25, 0.625], ["F", "16f", 0.1673, 0.0328, 0.7937]]}}, "notes_on_the_results": {"notes": ["Relaxed LiLuF₄: space group I4_1/a, 12 atoms in the primitive cell, 11.57 Å³ per atom, 6.17 g/cm³", "Neighbours: Li has 4 F at 1.88 Å [LiF₄ tetrahedron, angles 102 to 126°]. Lu has 8 F (4 at 2.22 and 4 at 2.27 Å) [LuF₈ triangular dodecahedron]. F has 1 Li at 1.88 Å and 2 Lu at 2.22 and 2.27 Å. The shortest Li–Lu distance is 3.62 Å, Li–Li 3.68 Å and Lu–Lu 3.68 Å.", "Formation energy: −4.092 eV per atom, from bcc Li (space group Im-3m), hcp Lu (space group P6_3/mmc, ferromagnetic in LAK, unlike the real metal) and F₂ molecules.", "Magnetism: no moments survive from a start with parallel spins.", "Band gap (LAK): 7.91 eV, indirect, from a point near k = (0.25, 0.25, 0.72) to Γ. The least direct gap is 7.95 eV, at Γ. Here k is in the reciprocal axes of the conventional cell."]}, "run_times": {"this_calculation": ["The learned potential PET-MAD, first guess at the structure, which DFT may not use (12 atoms): 15 s on 4 vCPUs (Intel Xeon).", "VASP, LAK single point, 2 runs (12 atoms): 4.2 min (32 k-points, spin-polarised, light settings) and 5.1 min (128 k-points) on 4 vCPUs (AMD EPYC).", "The learned potential PET-OMat, finite-difference Hessian to precondition DFT's relaxation (12 atoms): 10 s on 4 vCPUs (Intel Xeon).", "VASP, LAK relaxation (12 atoms, 32 k-points, 10 steps): 28 min on 4 vCPUs (AMD EPYC).", "VASP, LAK single point with band energies (12 atoms, 75 k-points, bands at 109 k-points): 5.3 min on 16 vCPUs (AMD EPYC).", "Together these used 3.9 vCPU-hours."]}}